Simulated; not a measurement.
{"formula": "SrPdPt2O6", "space_group": "Cmmm", "property": "Seebeck coefficient against doping and temperature", "of": {"carriers": "electrons"}, "method": {"name": "Boltzmann equation at a constant relaxation time, on HSE06's bands with spin–orbit coupling, as our own script fitted them to its levels and r²SCAN's", "program": "The DFT code and BoltzTraP2 26.3.1", "known_error": "In our tests on 16 doped crystals with gaps under 1 eV in r²SCAN, it missed 66 measured coefficients by 20 μV/K in the median, and nine in ten by under 70."}, "notes": ["BoltzTraP2 interpolated the bands from 189 k-points that symmetry leaves distinct, and misses further points near the edges by about 1 meV.", "Each mass is that of one parabolic band with as many electrons and the same conductivity or Seebeck coefficient.", "The values without an axis are for grains of all orientations side by side.", "While one sign of carrier conducts, the coefficient depends on how the relaxation time changes with energy, and not on its length. The second set of values has scattering in proportion to the density of states, which in doped crystals missed measurements by more, nearly always falling short, and sometimes had the wrong sign.", "Doping only moves the Fermi level in the static crystal's bands, which is crude at 10²¹ per cm³. Phonon drag and polarons are left out, and whether the crystal can be so doped or so heated isn't calculated."], "caution": "Some of these results are doubtful; see the notes after them.", "values": {"net_doping_per_cm3": [1e+18, 1e+19, 1e+20, 1e+21], "seebeck_coefficient_microvolt_per_K": {"300 K": [-553, -356, -168, -49], "600 K": [-643, -445, -252, -101], "900 K": [-704, -506, -311, -145]}, "seebeck_coefficient_with_scattering_by_density_of_states_microvolt_per_K": {"300 K": [-507, -311, -130, -8], "600 K": [-589, -391, -198, -47], "900 K": [-642, -444, -249, -92]}, "seebeck_coefficient_by_axis_microvolt_per_K": {"a": {"300 K": [-546, -348, -162, -35], "600 K": [-628, -430, -235, -74], "900 K": [-677, -479, -283, -109]}, "b": {"300 K": [-558, -361, -173, -57], "600 K": [-653, -455, -262, -114], "900 K": [-717, -519, -324, -155]}, "c": {"300 K": [-554, -357, -170, -50], "600 K": [-647, -449, -256, -106], "900 K": [-711, -514, -319, -155]}}, "conductivity_over_relaxation_time_1e18_per_ohm_m_s": {"300 K": [0.018, 0.18, 1.8, 15], "600 K": [0.017, 0.17, 1.7, 15], "900 K": [0.016, 0.16, 1.6, 14]}, "conductivity_over_relaxation_time_by_axis_1e18_per_ohm_m_s": {"a": {"300 K": [0.017, 0.17, 1.7, 12], "600 K": [0.015, 0.15, 1.5, 11], "900 K": [0.013, 0.13, 1.2, 9.5]}, "b": {"300 K": [0.016, 0.16, 1.6, 16], "600 K": [0.016, 0.16, 1.6, 16], "900 K": [0.016, 0.16, 1.6, 16]}, "c": {"300 K": [0.02, 0.2, 2.0, 18], "600 K": [0.02, 0.2, 2.0, 18], "900 K": [0.019, 0.19, 1.9, 18]}}, "undoped_seebeck_coefficient_microvolt_per_K": {"900 K": -68}, "undoped_seebeck_coefficient_with_scattering_by_density_of_states_microvolt_per_K": {"900 K": -648}, "undoped_seebeck_coefficient_by_axis_microvolt_per_K": {"a": {"900 K": -182}, "b": {"900 K": -734}, "c": {"900 K": 248}}, "undoped_conductivity_over_relaxation_time_1e18_per_ohm_m_s": {"900 K": 0.00038}, "undoped_conductivity_over_relaxation_time_by_axis_1e18_per_ohm_m_s": {"a": {"900 K": 0.00028}, "b": {"900 K": 0.00025}, "c": {"900 K": 0.00063}}, "undoped_carriers_of_each_sign_per_cm3": {"900 K": 1.3e+16}, "fermi_level_above_the_conduction_band_bottom_eV": {"300 K": [-0.1, -0.04, 0.03, 0.21], "600 K": [-0.26, -0.14, -0.01, 0.19], "900 K": [-0.44, -0.26, -0.07, 0.17]}, "conductivity_mass_in_electron_masses": {"300 K": [1.6, 1.6, 1.6, 1.8], "600 K": [1.7, 1.7, 1.7, 1.9], "900 K": [1.8, 1.8, 1.8, 2.0]}, "seebeck_mass_in_electron_masses": {"300 K": [1.6, 1.6, 1.6, 1.6], "600 K": [1.6, 1.6, 1.6, 1.8], "900 K": [1.7, 1.7, 1.7, 1.9]}, "highest_power_factor_over_relaxation_time_1e10_W_per_m_K2_s": {"300 K": 5.2, "600 K": 15, "900 K": 30}, "doping_at_that_power_factor_per_cm3": {"300 K": 2e+20, "600 K": 1e+21, "900 K": 1e+21}, "seebeck_coefficient_at_that_power_factor_microvolt_per_K": {"300 K": -138, "600 K": -101, "900 K": -145}, "gap_of_these_bands_eV": 1.67}, "structure": {"cell": {"a": 7.347, "b": 10.41, "c": 3.219}, "sites": [["Sr", "2a", 0, 0, 0], ["Pd", "2b", 0.5, 0, 0], ["Pt", "4f", 0.25, 0.25, 0.5], ["O", "4j", 0, 0.1731, 0.5], ["O", "8p", 0.202, 0.3676, 0]], "relaxed_in": "r²SCAN", "starting_structure": "a guess, made by putting other elements into another crystal's structure, and relaxing or resizing it with learned potentials"}, "ground_state": {"method": "r²SCAN", "program": "dft", "energy_above_hull_meV_per_atom": 1, "magnetic_order": "none"}, "notes_on_the_results": {"notes": ["The bands are r²SCAN's, corrected by a fit to HSE06's own levels at 42 k-points. Near the edges the fit misses a point that is left out of it by about 4 meV, on average.", "The bands have a gap of 1.67 eV, against a gap of 0.39 eV in r²SCAN with spin–orbit coupling.", "Within 0.3 eV of their bottom, the conduction bands have minima at the zone-boundary point k = (0, 1, 0.5) (one valley). Here k is in the reciprocal axes of the conventional cell. Valleys with a barrier of under 15 meV between them count as one.", "The undoped values hang on the gap, and the coefficient above all on the assumption that electrons and holes have the same relaxation time. At 900 K they hold only for a perfect crystal, since a real one's defects can outnumber so few carriers. At 900 K the coefficient can be tens of μV/K off, since the sums count no state over 18 kT from the Fermi level. At 300 and 600 K the gap is too wide for the sums to give them.", "The highest power factor is sought among the dopings of 10¹⁷ to 10²¹ per cm³ that give the coefficient the carriers' own sign, and leave the Fermi level within 0.5 eV of the gap. At 600 and 900 K it is still rising at one of those limits.", "The remaining notes are on the crystal's structure and ground state.", "In r²SCAN, a gap as narrow as this crystal's is often half the real one, or less."]}, "run_times": {"this_property": ["r²SCAN+SOC single point with band energies, 6 runs (10 atoms, 144 k-points): from 7 s (bands at 8 k-points) to 18 s (bands at 87 k-points) on 16 vCPUs (AMD EPYC), summing to 70 s.", "Gaussian-process model of a hybrid's correction to the bands, 3 runs: 1 to 2 s each on 4 vCPUs (AMD EPYC), summing to 4 s.", "HSE06+SOC single point with band energies, 2 runs (10 atoms, 45 k-points, light settings): 39 s (bands at 12 k-points) and 48 s (bands at 18 k-points) on 16 vCPUs (AMD EPYC).", "BoltzTraP2, band interpolation and Boltzmann transport (10 atoms, 6 bands, 189 irreducible k-points): 5 s on 4 vCPUs (AMD EPYC).", "BoltzTraP2, band interpolation and search for valleys (10 atoms, 6 bands, 189 irreducible k-points): 3 s on 4 vCPUs (AMD EPYC).", "Together these used 43 vCPU-minutes."]}}